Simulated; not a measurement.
{"formula": "Ni2IrSe4", "space_group": "Imma", "property": "magnetic ground state among collinear orders", "method": {"name": "r²SCAN", "program": "dft", "known_error": "On metals of V to Ni other than oxides and halides in our tests, it told rightly whether a magnet has a net moment or is an antiferromagnet in 82 of 96, made strong magnets' net moments 14% too large on average, and gave moments to 13 of 22 that have no magnetic order. Its competing phases and elements may have used any of our builds. Put on one zero, their energies agreed within 0.13 meV per atom in nine of ten, but about one magnetic run in fifty ended in another state."}, "notes": ["The moments are spins alone, and a site's is that within a sphere whose radius is about 0.4 of its atom's shortest bond.", "A label such as Ni1 counts that element's sites, in the structure's order.", "The values with spin–orbit coupling rest on a further run, with no atom moved and the spins started along c. All the others leave it out.", "Moments that are too large can reverse the polarisation's sign, as they do in iron.", "In our tests r²SCAN made most magnetic metals' net moments too large, a few by over half. A weak moment can be several times too large, and even a large one may not be real.", "Without a U, r²SCAN can turn an insulating sulfide or selenide with moments into a metal, as r²SCAN did GaV₄S₈ in our tests, though most such metals had no gap in HSE06 either."], "caution": "Some of these results are doubtful; see the notes after them.", "values": {"magnetic_order": "ferrimagnetic", "kind_of_order_is_decided_in_this_method": true, "net_moment_μB_per_formula_unit": 0.12, "magnetisation_T": 0.011, "site_moments_μB": {"Ni1": -0.56, "Ni2": 0.46, "Ir": 0.06}, "spin_polarisation_at_fermi_level_percent": -5, "with_spin_orbit": {"sizes_of_spin_moments_μB": {"Ni": {"from": 0.41, "to": 0.52}}, "net_spin_moment_μB_per_formula_unit": 0.07}, "without_it_on_the_same_k_points": {"sizes_of_spin_moments_μB": {"Ni": 0.48}, "net_spin_moment_μB_per_formula_unit": 0.13}, "list_of_orders": [{"order": "the ground state's order (spins opposed in all of the Ni1–Ni2 pairs at 4.21 Å and none of the Ni2–Ni2 pairs at 4.29 Å)", "energy_meV_per_magnetic_atom": 0}, {"order": "spins opposed in all of the Ni1–Ni2 pairs at 4.21 Å and half of the Ni2–Ni2 pairs at 4.29 Å (0.4 μB on only 3/4 of the Ni)", "energy_meV_per_magnetic_atom": 4.6}, {"order": "spins opposed in 2/3 of the Ni1–Ni2 pairs at 4.21 Å and none of the Ni2–Ni2 pairs at 4.29 Å (0.3 μB on only half of the Ni)", "energy_meV_per_magnetic_atom": 7.9}]}, "structure": {"cell": {"a": 7.06, "b": 7.24, "c": 10.092}, "sites": [["Ni", "4c", 0.25, 0.25, 0.25], ["Ni", "4e", 0, 0.25, 0.6289], ["Ir", "4a", 0, 0, 0], ["Se", "8h", 0, 0.016, 0.2455], ["Se", "8i", 0.2382, 0.25, 0.0096]], "relaxed_in": "r²SCAN", "starting_structure": "a guess, made by putting other elements into a known structure and scaling its cell"}, "ground_state": {"method": "r²SCAN", "program": "dft", "energy_above_hull_meV_per_atom": 15}, "notes_on_the_results": {"notes": ["By their coarse meshes of k-points, the list's energies can be several meV off.", "The polarisation is averaged over about 0.1 eV, and is negative since it favours the minority spin.", "Spins are parallel out to 3.53 Å, and opposed in all of the Ni1–Ni2 pairs at 4.21 Å and in none of the Ni2–Ni2 pairs at 4.29 Å. DFT often gives a metal weak moments that the real one lacks, so this one's may not be real.", "This is the lowest state found from 14 collinear starts. The list's distances and energies, per Ni, are from rougher runs with fewer k-points, on the structure relaxed from parallel spins. Some spins of a parallel start turned over by themselves, so there is no relaxed parallel state to compare with. The list leaves out further states, from +8.0 up."]}}